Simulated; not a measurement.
{"formula": "Ba3AgPdO6", "space_group": "R-3c", "property": "plasma frequency and Fermi velocity", "method": {"name": "r²SCAN", "program": "The DFT code and BoltzTraP2 26.3.1", "known_error": "In our tests on 28 metals, its plasma frequencies missed the measured ones by 13% in the median and were mostly too high, most of all in the magnets Fe and FeSn, at 1.7 and 2.6 times the measured."}, "notes": ["BoltzTraP2 interpolated the bands from 9158 irreducible k-points. The sums over the Fermi surface are at 300 K, without spin–orbit coupling. The plasma frequency is Drude's, unscreened. All electrons are taken to have one mean free path λ, which isn't calculated. Correlations that make electrons heavier are left out.", "These are the figures of the magnetic order that is given, and can change much with that order.", "The remaining notes are on the crystal's structure and ground state.", "Without a U, r²SCAN can turn an insulating oxide or halide with moments into a metal.", "r²SCAN can give a metal moments that are too large, or that the real one lacks, and can choose the wrong order."], "caution": "Some of these results are doubtful; see the notes after them.", "structure": {"cell": {"a": 10.071, "c": 12.023}, "sites": [["Ag", "6a", 0, 0, 0.25], ["Ba", "18e", 0.3585, 0, 0.25], ["Pd", "6b", 0, 0, 0], ["O", "36f", 0.0156, 0.1673, 0.3984]], "relaxed_in": "r²SCAN", "starting_structure": "a guess, made by putting other elements into another crystal's structure, and relaxing or resizing it with learned potentials"}, "values": {"plasma_frequency_eV": 1.06, "rms_fermi_velocity_1e5_m_per_s": 1.37, "resistivity_times_mean_free_path_1e-16_ohm_m2": 68.7, "lowest_plasma_frequency_eV": 0.45, "highest_plasma_frequency_eV": 1.72, "resistivity_times_mean_free_path_along_best_axis_1e-16_ohm_m2": 28.5, "resistivity_times_mean_free_path_along_worst_axis_1e-16_ohm_m2": 233, "spin_polarisation_of_current_percent": -100}, "ground_state": {"method": "r²SCAN", "program": "dft", "energy_above_hull_meV_per_atom": 13, "magnetic_order": "ferromagnetic", "kind_of_order_is_decided_in_this_method": false}, "notes_on_the_results": {"notes": ["The plasma frequency is 0.45 eV in the ab plane and 1.72 along c, with a root mean square of 1.06.", "The resistivity times λ is 233 × 10⁻¹⁶ Ω m² in the ab plane and 28.5 along c, with a harmonic mean of 68.7.", "The mean plasma frequency is 0.05 eV for the majority spin and 1.06 eV for the minority spin, which add in squares. In these sums the two spins have 0.00 and 0.36 states per eV and atom. With one relaxation time, the current's spin polarisation is 100%, in favour of the minority spin.", "Its free electrons move almost only along one direction. Such a metal often opens a gap by a Peierls distortion, which needs a larger cell or less symmetry than the relaxation allows.", "The remaining notes are on the crystal's structure and ground state.", "The magnetic order is undecided, since the lowest states are too close to rank with confidence.", "The Ag ions lie on a symmetry axis and, by a rough count from the net moment, may have their d level partly filled. Uniform strains that split it led to no clearly lower state, but no run started from a Jahn–Teller distortion that alternates from ion to ion. So r²SCAN could have missed a gap that needs such a distortion, or an order of the orbitals or charges.", "The ground state's Fermi level lies about 0.3 eV below a gap of about 1.5 eV, with 2 holes between them for every 22 atoms."]}, "run_times": {"this_property": ["r²SCAN single point with band energies, 40 runs (22 atoms, 256 k-points, spin-polarised): from 27 s (bands at 35 k-points) to 1.8 min (bands at 458 k-points) on 16 vCPUs (AMD EPYC), summing to 53 min.", "BoltzTraP2, band interpolation and Boltzmann transport, 5 runs (22 atoms, 8 bands): from 3 s (213 irreducible k-points) to 14 s (1,248 irreducible k-points) on 4 vCPUs (Intel Xeon), summing to 35 s.", "BoltzTraP2, band interpolation and Boltzmann transport, 2 runs (22 atoms, 8 bands): 48 s (3,290 irreducible k-points) and 8.9 min (9,158 irreducible k-points) on 32 vCPUs (AMD EPYC).", "Together these used 19 vCPU-hours."]}}